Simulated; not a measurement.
{"material": "Pnnm In₄Te₃(010) on P2₁3 FeSi(110)", "family": "junctions of semiconductors and insulators", "design": {"substrate": "FeSi", "film": "In4Te3", "fit": 1}, "method": "One abrupt interface between two stoichiometric slabs in vacuum, at 0 K, with the film strained to the substrate. Indices are on the axes of each space group's standard setting. Each crystal was relaxed beforehand in r²SCAN+rVV10 in VASP. The learned potential PET-MAD ranked its faces and endings, and with D3 chose the arrangement, and but for magnetic metals and some other magnets set the film's thinning and inner displacements and each slab's far face, which DFT holds as they are. r²SCAN+rVV10 in our DFT code (PAW, 480 eV, dipole correction) relaxed up to 6 Å on each side of the interface, and the same atoms of each slab alone, for up to three pairs of endings. The values are those of the pair with the highest work of separation less the cost of its two cuts, which is the potential's less what the bare slabs gain in DFT. Band edges are those of the unstrained bulk crystals in HSE06, plus any spin–orbit shift from r²SCAN in VASP, lined up by the atoms' potentials in each slab's middle, and followed to the interface along any field there.", "check_against_measurements": {"summary": "The valence offsets were compared with published measurements on 103 pairs, whatever face was measured, and the conduction offsets on 40, many of them derived from measured gaps. They were 0.91 and 0.93 eV off (root mean square). Half of the valence offsets were within 0.38 eV, but 19 missed by over 1 eV, and the worst by 3.9 eV. Sorted afterwards, those with a face that is said to be made neutral by a partly filled plane, or with a warning of a field, did no better than predicting no change, and those with a gap of over 6 eV were about 1.2 eV off. The work and the dipole are unchecked. About a fifth of the library was added after this comparison: most of its magnets, ordered alloys and semimetals, every crystal of over 24 atoms, and those with Pr, Nd or a noble gas.", "properties": {"valence offset": {"bar": "missed, with a mean error in a change of 0.92 eV, against a bar of 0.35 and 1.76 for predicting no change", "least_change_taken_as_resolved": "0.95 eV"}, "conduction offset": {"bar": "missed, with a mean error in a change of 0.70 eV, against a bar of 0.35 and 1.42 for predicting no change", "least_change_taken_as_resolved": "0.95 eV"}}}, "warnings": ["FeSi is taken to have no magnetic order, and so has no spin here, whether or not r²SCAN would give it a moment.", "Only those faces of In₄Te₃ that have small cells were tried, so it may have one of lower energy.", "Nothing tests how far the two crystals would react in time, or whether this interface could be grown. Other faces, endings or oxygen contents can give very different values."], "caution": "Some of these results are doubtful; see the notes after them.", "substrate": {"formula": "FeSi", "space_group": "P2_13", "lattice_lengths_A": [4.399, 4.399, 4.399], "face": "(110)", "cells_in_the_ending": 1, "outer_planes_before_relaxing": "Si, FeSi at 0.6 Å, Fe₂ at 1.3 Å, FeSi at 2.1 Å", "on_the_relaxed_bare_face": "each element's outermost atom lies at a depth of 0.0 Å for Si and 0.6 Å for Fe", "hse06_gap_eV": 1.46, "r2scan_rvv10_gap_without_spin_orbit_coupling_eV": 0.33, "spin_orbit_coupling_included": false, "bare_ionisation_energy_eV": 5.96, "bare_electron_affinity_eV": 4.5}, "film": {"formula": "In4Te3", "space_group": "Pnnm", "lattice_lengths_A": [12.834, 15.778, 4.45], "face": "(010)", "cells_in_the_ending": 1, "outer_planes_before_relaxing": "InTe, In at 1.8 Å, Te at 2.7 Å", "on_the_relaxed_bare_face": "each element's outermost atom lies at a depth of 0.0 Å for Te and 0.3 Å for In", "note": "The lattice lengths are the unstrained crystal's, and the bare levels the strained film's.", "hse06_gap_eV": 0.47, "r2scan_rvv10_gap_without_spin_orbit_coupling_eV": 0.36, "spin_orbit_coupling_included": true, "bare_ionisation_energy_eV": 4.51, "bare_electron_affinity_eV": 4.04}, "fit": "1 cell of In₄Te₃(010) on 2 of FeSi(110), with [001] along [001], in 54.7 Å² and 170 atoms; the film is strained by −1.1% and −3.1% in the plane and +2.5% along its normal", "values": {"valence_offset_eV": 0.55, "conduction_offset_eV": -0.44, "work_of_separation_J_per_m2": 1.14, "shortest_distance_across_A": 2.54, "interface_dipole_eV": -0.89, "alignment": "straddling (type I), with the lower conduction edge in In₄Te₃ and the higher valence edge in In₄Te₃"}, "standard_errors": {}, "definitions": {"valence_offset_eV": "The film's valence edge less the substrate's.", "conduction_offset_eV": "The film's conduction edge less the substrate's.", "work_of_separation_J_per_m2": "The energy to part the interface into two relaxed slabs, with the film still strained.", "shortest_distance_across_A": "The shortest distance between an atom of the substrate and one of the film.", "interface_dipole_eV": "How far joining raises the film's levels against the substrate's, from where a common vacuum level puts them."}, "search": ["the learned potential PET-MAD, with D3's dispersion, relaxed 32 placings, and has a work of separation of 1.17 J/m² for this one", "FeSi ends, before relaxing and in one cell of its face, in Si, FeSi at 0.6 Å, Fe₂ at 1.3 Å, FeSi at 2.1 Å", "In₄Te₃ ends, before relaxing and in one cell of its face, in InTe, In at 1.8 Å, Te at 2.7 Å"], "other_endings": [], "bonding": "shortest distance across 2.54 Å (In–Fe, the film's atom first); contacts within 1.17 times their covalent radii and 0.7 Å of both atoms' shortest: In–Fe 7.3 per nm² at 2.54–2.91 Å, Te–Fe 3.7 per nm² at 2.54–2.73 Å, In–Si 5.5 per nm² at 2.67–2.96 Å, Te–Si 1.8 per nm² at 2.85 Å", "structure": {"cell_A": [[4.399, 0.0, 0.0], [0.0, 12.441, 0.0], [0.0, 0.0, 64.8]], "symbols": "Si Fe Si Fe Fe Fe Si Si Si Fe Si Fe Fe Fe Si Si Si Fe Si Fe Fe Fe Si Si Si Fe Si Fe Fe Fe Si Si Si Fe Si Fe Fe Fe Si Si Si Fe Si Fe Fe Fe Si Si Si Fe Si Fe Fe Fe Si Si Si Fe Si Fe Fe Fe Si Si Si Fe Si Fe Fe Fe Si Si Si Fe Si Fe Fe Fe Si Si Si Fe Si Fe Fe Fe Si Si Si Fe Si Fe Fe Fe Si Si Si Fe Si Fe Fe Fe Si Si Si Fe Si Fe Fe Fe Si Si Si Fe Si Fe Fe Fe Si Si Si Fe Si Fe Fe Fe Si Si Te In In Te In In Te Te In In Te Te In In In In Te Te In In Te Te In In Te Te In In In In Te Te In In Te Te In In Te In In Te", "substrate_atoms": 128, "positions_from_the_learned_potential_A": [[2.65, 12.31, 6.75], [0.47, 5.55, 7.32], [1.75, 3.68, 7.34], [3.93, 3.19, 7.98], [1.73, 1.53, 8.14], [2.7, 5.34, 8.88], [3.98, 1.02, 8.66], [0.41, 4.69, 9.41], [2.61, 3.08, 9.78], [0.48, 2.4, 10.35], [1.8, 0.59, 10.36], [3.91, 0.01, 11.07], [1.71, 4.66, 11.23], [2.69, 2.25, 11.91], [3.99, 4.09, 11.91], [0.4, 1.56, 12.47], [2.6, 0.0, 12.89], [0.5, 5.52, 13.46], [1.8, 3.68, 13.46], [3.9, 3.11, 14.16], [1.7, 1.56, 14.31], [2.7, 5.37, 15.02], [4.0, 0.99, 15.02], [0.4, 4.67, 15.58], [2.6, 3.11, 16.0], [0.5, 2.41, 16.57], [1.8, 0.57, 16.57], [3.9, 0.0, 17.27], [1.7, 4.67, 17.42], [2.7, 2.26, 18.13], [4.0, 4.1, 18.13], [0.4, 1.56, 18.69], [2.6, 0.0, 19.11], [0.5, 5.52, 19.68], [1.8, 3.68, 19.68], [3.9, 3.11, 20.38], [1.7, 1.56, 20.53], [2.7, 5.37, 21.24], [4.0, 0.99, 21.24], [0.4, 4.67, 21.8], [2.6, 3.11, 22.22], [0.5, 2.41, 22.79], [1.8, 0.57, 22.79], [3.9, 0.0, 23.49], [1.7, 4.67, 23.64], [2.7, 2.26, 24.35], [4.0, 4.1, 24.35], [0.4, 1.56, 24.91], [2.6, 0.0, 25.33], [0.49, 5.52, 25.89], [1.8, 3.68, 25.89], [3.91, 3.11, 26.57], [1.71, 1.55, 26.74], [2.68, 5.35, 27.43], [4.0, 0.97, 27.44], [0.4, 4.68, 28.01], [2.62, 3.09, 28.4], [0.52, 2.45, 28.93], [1.79, 0.56, 29.12], [3.88, 6.25, 29.68], [1.73, 4.61, 29.84], [2.68, 2.23, 30.49], [3.99, 4.07, 30.45], [0.46, 1.69, 31.07], [2.65, 6.09, 6.75], [0.47, 11.78, 7.32], [1.75, 9.9, 7.34], [3.93, 9.41, 7.98], [1.73, 7.75, 8.14], [2.7, 11.56, 8.88], [3.98, 7.24, 8.66], [0.41, 10.91, 9.41], [2.61, 9.3, 9.78], [0.48, 8.62, 10.35], [1.8, 6.81, 10.36], [3.91, 6.23, 11.07], [1.71, 10.88, 11.23], [2.69, 8.47, 11.91], [3.99, 10.31, 11.91], [0.4, 7.78, 12.47], [2.6, 6.22, 12.89], [0.5, 11.74, 13.46], [1.8, 9.9, 13.46], [3.9, 9.33, 14.16], [1.7, 7.78, 14.31], [2.7, 11.59, 15.02], [4.0, 7.21, 15.02], [0.4, 10.89, 15.58], [2.6, 9.33, 16.0], [0.5, 8.63, 16.57], [1.8, 6.79, 16.57], [3.9, 6.22, 17.27], [1.7, 10.89, 17.42], [2.7, 8.48, 18.13], [4.0, 10.32, 18.13], [0.4, 7.78, 18.69], [2.6, 6.22, 19.11], [0.5, 11.74, 19.68], [1.8, 9.9, 19.68], [3.9, 9.33, 20.38], [1.7, 7.78, 20.53], [2.7, 11.59, 21.24], [4.0, 7.21, 21.24], [0.4, 10.89, 21.8], [2.6, 9.33, 22.22], [0.5, 8.63, 22.79], [1.8, 6.79, 22.79], [3.9, 6.22, 23.49], [1.7, 10.89, 23.64], [2.7, 8.48, 24.35], [4.0, 10.32, 24.35], [0.4, 7.78, 24.91], [2.6, 6.22, 25.33], [0.49, 11.74, 25.89], [1.8, 9.9, 25.9], [3.9, 9.33, 26.62], [1.7, 7.77, 26.77], [2.69, 11.59, 27.45], [3.98, 7.2, 27.46], [0.42, 10.93, 28.01], [2.6, 9.29, 28.46], [0.49, 8.65, 29.01], [1.77, 6.76, 29.03], [3.93, 0.09, 29.64], [1.74, 10.85, 29.83], [2.69, 8.54, 30.75], [3.97, 10.41, 30.39], [0.43, 7.75, 31.03], [3.84, 2.16, 58.05], [3.84, 11.49, 57.68], [1.64, 2.18, 56.26], [1.65, 11.83, 55.31], [1.64, 3.5, 53.82], [3.84, 11.91, 53.33], [1.65, 8.35, 53.4], [3.84, 2.14, 52.43], [1.64, 5.81, 52.24], [3.85, 9.51, 51.9], [3.84, 5.54, 50.36], [1.64, 11.84, 50.03], [1.64, 2.5, 49.97], [3.84, 8.27, 49.41], [3.84, 11.78, 48.21], [1.64, 5.11, 47.64], [1.64, 8.21, 47.6], [3.85, 2.07, 47.26], [3.84, 10.33, 45.83], [1.65, 1.88, 45.38], [3.84, 5.47, 45.16], [1.64, 11.69, 44.36], [3.84, 8.1, 44.16], [1.64, 4.1, 43.69], [1.64, 8.29, 42.27], [3.84, 1.99, 41.93], [3.84, 11.33, 41.88], [1.64, 5.55, 41.32], [1.64, 2.05, 40.12], [3.84, 8.71, 39.55], [3.84, 5.61, 39.51], [1.64, 11.76, 39.18], [1.64, 3.23, 37.58], [3.84, 12.05, 37.32], [1.62, 8.28, 37.16], [3.85, 2.08, 36.03], [1.82, 5.63, 36.19], [3.81, 9.68, 35.86], [3.95, 5.65, 34.26], [3.74, 8.65, 33.31], [2.26, 5.93, 31.93], [1.64, 10.5, 32.33]], "relaxed_positions_A": [[2.65, 12.31, 6.75], [0.47, 5.55, 7.32], [1.75, 3.68, 7.34], [3.93, 3.19, 7.98], [1.73, 1.53, 8.14], [2.7, 5.34, 8.88], [3.98, 1.02, 8.66], [0.41, 4.69, 9.41], [2.61, 3.08, 9.78], [0.48, 2.4, 10.35], [1.8, 0.59, 10.36], [3.91, 0.01, 11.07], [1.71, 4.66, 11.23], [2.69, 2.25, 11.91], [3.99, 4.09, 11.91], [0.4, 1.56, 12.47], [2.6, 0.0, 12.89], [0.5, 5.52, 13.46], [1.8, 3.68, 13.46], [3.9, 3.11, 14.16], [1.7, 1.56, 14.31], [2.7, 5.37, 15.02], [4.0, 0.99, 15.02], [0.4, 4.67, 15.58], [2.6, 3.11, 16.0], [0.5, 2.41, 16.57], [1.8, 0.57, 16.57], [3.9, 0.0, 17.27], [1.7, 4.67, 17.42], [2.7, 2.26, 18.13], [4.0, 4.1, 18.13], [0.4, 1.56, 18.69], [2.6, 0.0, 19.11], [0.5, 5.52, 19.68], [1.8, 3.68, 19.68], [3.9, 3.11, 20.38], [1.7, 1.56, 20.53], [2.7, 5.37, 21.24], [4.0, 0.99, 21.24], [0.4, 4.67, 21.8], [2.6, 3.11, 22.22], [0.5, 2.41, 22.79], [1.8, 0.57, 22.79], [3.9, 0.0, 23.49], [1.7, 4.67, 23.64], [2.7, 2.26, 24.35], [4.0, 4.1, 24.35], [0.4, 1.56, 24.91], [2.6, 0.0, 25.33], [0.5, 5.53, 25.9], [1.8, 3.68, 25.9], [3.91, 3.12, 26.57], [1.71, 1.55, 26.73], [2.68, 5.37, 27.44], [4.0, 0.98, 27.45], [0.4, 4.69, 28.03], [2.64, 3.1, 28.41], [0.53, 2.44, 28.92], [1.74, 0.55, 29.06], [3.86, 6.28, 29.71], [1.71, 4.59, 29.86], [2.77, 2.15, 30.48], [3.96, 4.08, 30.44], [0.59, 1.87, 31.14], [2.65, 6.09, 6.75], [0.47, 11.78, 7.32], [1.75, 9.9, 7.34], [3.93, 9.41, 7.98], [1.73, 7.75, 8.14], [2.7, 11.56, 8.88], [3.98, 7.24, 8.66], [0.41, 10.91, 9.41], [2.61, 9.3, 9.78], [0.48, 8.62, 10.35], [1.8, 6.81, 10.36], [3.91, 6.23, 11.07], [1.71, 10.88, 11.23], [2.69, 8.47, 11.91], [3.99, 10.31, 11.91], [0.4, 7.78, 12.47], [2.6, 6.22, 12.89], [0.5, 11.74, 13.46], [1.8, 9.9, 13.46], [3.9, 9.33, 14.16], [1.7, 7.78, 14.31], [2.7, 11.59, 15.02], [4.0, 7.21, 15.02], [0.4, 10.89, 15.58], [2.6, 9.33, 16.0], [0.5, 8.63, 16.57], [1.8, 6.79, 16.57], [3.9, 6.22, 17.27], [1.7, 10.89, 17.42], [2.7, 8.48, 18.13], [4.0, 10.32, 18.13], [0.4, 7.78, 18.69], [2.6, 6.22, 19.11], [0.5, 11.74, 19.68], [1.8, 9.9, 19.68], [3.9, 9.33, 20.38], [1.7, 7.78, 20.53], [2.7, 11.59, 21.24], [4.0, 7.21, 21.24], [0.4, 10.89, 21.8], [2.6, 9.33, 22.22], [0.5, 8.63, 22.79], [1.8, 6.79, 22.79], [3.9, 6.22, 23.49], [1.7, 10.89, 23.64], [2.7, 8.48, 24.35], [4.0, 10.32, 24.35], [0.4, 7.78, 24.91], [2.6, 6.22, 25.33], [0.5, 11.73, 25.89], [1.8, 9.89, 25.91], [3.9, 9.33, 26.62], [1.7, 7.78, 26.77], [2.69, 11.58, 27.45], [3.99, 7.19, 27.49], [0.42, 10.93, 28.01], [2.59, 9.31, 28.46], [0.48, 8.67, 29.03], [1.75, 6.75, 29.05], [3.89, 0.14, 29.68], [1.71, 10.88, 29.85], [2.64, 8.58, 30.74], [3.96, 10.44, 30.41], [0.39, 7.78, 31.09], [3.73, 2.19, 58.21], [3.73, 11.52, 57.84], [1.53, 2.21, 56.42], [1.54, 11.86, 55.47], [1.54, 3.53, 53.98], [3.74, 11.93, 53.49], [1.54, 8.38, 53.56], [3.73, 2.17, 52.59], [1.53, 5.84, 52.4], [3.74, 9.54, 52.06], [3.74, 5.57, 50.52], [1.53, 11.87, 50.19], [1.53, 2.52, 50.13], [3.73, 8.3, 49.57], [3.73, 11.81, 48.37], [1.53, 5.14, 47.8], [1.54, 8.24, 47.76], [3.74, 2.1, 47.42], [3.73, 10.36, 46.0], [1.54, 1.91, 45.54], [3.73, 5.5, 45.33], [1.53, 11.72, 44.52], [3.73, 8.13, 44.32], [1.54, 4.13, 43.85], [1.53, 8.31, 42.43], [3.73, 2.02, 42.09], [3.73, 11.36, 42.04], [1.53, 5.58, 41.48], [1.53, 2.08, 40.28], [3.73, 8.74, 39.71], [3.73, 5.64, 39.67], [1.53, 11.78, 39.34], [1.49, 3.26, 37.74], [3.73, 12.05, 37.49], [1.51, 8.29, 37.26], [3.71, 2.07, 36.22], [1.65, 5.63, 36.28], [3.7, 9.7, 35.96], [3.79, 5.61, 34.35], [3.74, 8.62, 33.4], [2.23, 5.96, 31.93], [1.62, 10.53, 32.36]], "largest_force_eV_per_A": 0.065}, "notes_on_the_results": {"warnings": ["Alone, the slab of FeSi has states deep in its gap, as a face that isn't fully reconstructed does. Its bare levels, the dipole and the work may therefore be far from a real surface's, and so may the line-up where the crystals hardly bond.", "The joined cell has next to no gap in r²SCAN, so the offsets depend on how the states there are filled.", "The joined cell has rearranged, moving an atom of Te in In₄Te₃ by 2.4 Å, and another search could end elsewhere."]}, "run_times": ["structure search with the learned potential PET-MAD and D3 (170 atoms): 390 s on 16 vCPUs (AMD EPYC).", "r²SCAN+rVV10 potentials and edges of a bulk crystal in our DFT code, 2 runs (8 to 28 atoms): 6 to 22 s each on 16 vCPUs (AMD EPYC, Intel Xeon).", "HSE06 band edges of a bulk crystal in our DFT code (8 atoms): 10 s on 16 vCPUs (AMD EPYC).", "HSE06 band edges of a bulk crystal in our DFT code (28 atoms): 15 s on 60 vCPUs (AMD EPYC).", "r²SCAN+rVV10 relaxation of a slab in our DFT code, 3 runs (42 to 170 atoms): 198 to 2,246 s each on 16 vCPUs (AMD EPYC, Intel Xeon).", "r²SCAN+rVV10 single point of a slab in our DFT code, 3 runs (42 to 170 atoms): 32 to 312 s each on 16 vCPUs (AMD EPYC)."]}